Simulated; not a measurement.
{"formula": "RaGdAgTe3", "space_group": "Cmcm", "property": "magnetic ground state among collinear orders", "method": {"name": "r²SCAN+rVV10", "program": "dft", "known_error": "On compounds whose moments are Gd's in our tests, it told rightly whether a magnet has a net moment or is an antiferromagnet in 74 of 88, and gave a net moment to 14 of the 68 antiferromagnets."}, "notes": ["The moments are spins alone, and a site's is that within a sphere whose radius is about 0.4 of its atom's shortest bond.", "The values with spin–orbit coupling rest on a further run, with no atom moved and the spins started along c. All the others leave it out.", "Nearly all the compounds of Ra from which the hull is built are copies of like elements' compounds, so a missing competing phase is likelier than usual.", "Without spin–orbit coupling, a narrow gap in r²SCAN+rVV10 of a compound of Sb, Te, Hg or Tl can be too wide as well as too narrow.", "With spin–orbit coupling a gap in r²SCAN+rVV10 is usually too narrow, so it needn't be nearer the real one than the gap without."], "caution": "Some of these results are doubtful; see the notes after them.", "values": {"magnetic_order": "antiferromagnetic", "kind_of_order_is_decided_in_this_method": false, "net_moment_μB_per_formula_unit": 0.0, "site_moments_μB": {"Gd": [7.02, -7.02]}, "with_spin_orbit": {"sizes_of_spin_moments_μB": {"Gd": 6.99}}, "without_it_on_the_same_k_points": {"sizes_of_spin_moments_μB": {"Gd": 7.02}}, "list_of_orders": [{"order": "spins opposed in all of the Gd–Gd pairs at 4.56 Å, none at 5.76 Å and half at 7.96 Å", "energy_meV_per_magnetic_atom": -0.5}, {"order": "spins opposed in all of the Gd–Gd pairs at 4.56 Å, half at 5.76 Å and half at 7.96 Å", "energy_meV_per_magnetic_atom": -0.5}, {"order": "spins opposed in all of the Gd–Gd pairs at 4.56 Å, all at 5.76 Å and half at 7.96 Å", "energy_meV_per_magnetic_atom": -0.5}, {"order": "spins opposed in none of the Gd–Gd pairs at 4.56 Å, all at 5.76 Å and all at 7.96 Å", "energy_meV_per_magnetic_atom": -0.4}, {"order": "the ground state's order (spins opposed in none of the Gd–Gd pairs at 4.56 Å, all at 5.76 Å and none at 7.96 Å)", "energy_meV_per_magnetic_atom": -0.4}, {"order": "parallel spins", "energy_meV_per_magnetic_atom": 0}]}, "structure": {"cell": {"a": 4.563, "b": 15.243, "c": 11.529}, "sites": [["Ag", "4c", 0, 0.467, 0.25], ["Ra", "4c", 0, 0.7528, 0.25], ["Gd", "4a", 0, 0, 0], ["Te", "4c", 0, 0.0749, 0.25], ["Te", "8f", 0, 0.3629, 0.0504]], "relaxed_in": "r²SCAN+rVV10", "starting_structure": "a guess, made by putting other elements into another crystal's structure, with its cell estimated from like compounds, by learned potentials and a fit to DFT's volumes"}, "ground_state": {"method": "r²SCAN+rVV10", "program": "dft", "energy_above_hull_meV_per_atom": 0}, "notes_on_the_results": {"notes": ["By their coarse meshes of k-points, the list's energies can be several meV off.", "The lowest orders that were compared lie within 1 meV per magnetic atom of each other, so in this method the crystal would order only below about 10 K, if at all, unless other pairs of spins couple more strongly.", "The magnetic order is undecided, since the lowest states are too close to rank with confidence. One of them has a net moment of 7.0 μB per formula unit, and the values are for another. Spins are parallel out to 4.56 Å, and opposed in all of the Gd–Gd pairs at 5.76 Å and in all at 7.35 Å. The spins form alternating (001) layers, 5.8 Å apart.", "This is the lowest state found from nine collinear starts. The list's distances and energies, per Gd, are from rougher runs with fewer k-points, on the structure relaxed from parallel spins. With the full k-points, and relaxed only where that promised a gain, this state lies 0.4 meV per Gd below parallel spins. Relaxing this order promised next to no gain, so its structure is the one to which the parallel start relaxed. The order that is lowest in the list has no final run to set against this one, so the pattern of the opposed spins is in doubt. The gap depends on the order: in r²SCAN+rVV10 and on the same k-points, another state, with a net moment of 7.0 μB per formula unit, has a gap that is 0.20 eV narrower. In the rougher runs, an opposed order at −0.5 meV per Gd has a gap in r²SCAN+rVV10 that is 0.25 eV wider than parallel spins'. The list leaves out further states, from −0.3 up."]}}